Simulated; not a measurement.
{"material": "Pm-3m YbPd(111) on P6₃mc CdS(0001)A", "family": "metals on semiconductors and insulators", "design": {"substrate": "CdS", "film": "YbPd", "fit": 1}, "method": "One abrupt interface between two stoichiometric slabs in vacuum, at 0 K, with the film strained to the substrate. Indices are on the axes of each space group's standard setting. Each crystal was relaxed beforehand in r²SCAN+rVV10 in VASP. The learned potential PET-MAD ranked its faces and endings, and with D3 chose the arrangement, and but for magnetic metals and some other magnets set the film's thinning and inner displacements and each slab's far face, which DFT holds as they are. r²SCAN+rVV10 in our DFT code (PAW, 480 eV, dipole correction) relaxed up to 6 Å on each side of the interface, and the same atoms of each slab alone, for up to three pairs of endings. The values are those of the pair with the highest work of separation less the cost of its two cuts, which is the potential's less what the bare slabs gain in DFT. Band edges are those of the unstrained bulk crystals in HSE06, plus any spin–orbit shift from r²SCAN in VASP, lined up by the atoms' potentials in each slab's middle, and followed to the interface along any field there.", "check_against_measurements": {"summary": "The barriers were compared with published measurements on 249 pairs, whatever face was measured and with a pair's two barriers related by its measured gap, and were 0.45 eV off for electrons and 0.53 for holes (root mean square), with the largest misses on wide gaps. Their differences between two substrates under one metal beat predicting none, though for electrons only narrowly without the gaps of over 5 eV, but those between two metals on one substrate didn't: they were 0.44 eV off against 0.38, though 70% of those measured at 0.2 eV or more had the right sign. The works were compared with those of 62 pairs, mostly from liquid drops on ceramics or glass and then raised by 28% (the median by which the solid metals' calculated surface energies exceed their liquids' measured surface tensions), and were 0.76 J/m² too high on average, most of all on nitrides, SiC and diamond, and their differences were worse than predicting none (1.04 against 0.54 J/m²). The dipole is unchecked. Where two metals' barriers were calculated to differ by 0.65 eV or more, the measured difference was typically a third of that, so a ranking of metals is the calculation's, and may not hold in real contacts. The 25 electron barriers that were calculated at 0.6 eV or less, with 1.5 eV or more for holes, were 0.5 eV too low on average. About a fifth of the library was added after this comparison: most of its magnets, ordered alloys and semimetals, every crystal of over 24 atoms, and those with Pr, Nd or a noble gas. Eleven electron barriers with those metals, seven of them Cr's, were then 0.77 eV off, or 0.43 without Cr on BN, which was 2.2 eV too low. Three more were stopped unfinished.", "properties": {"electron barrier": {"bar": "missed, with an error in a change of substrate of 0.63 eV, against a bar of 0.40 and 1.31 for predicting no change", "least_change_taken_as_resolved": "0.65 eV"}, "hole barrier": {"bar": "missed, with an error in a change of substrate of 0.80 eV, against a bar of 0.40 and 1.71 for predicting no change", "least_change_taken_as_resolved": "0.8 eV"}}, "failed": {"a barrier's change between two metals on one substrate": "an error of 0.44 eV, against a bar of 0.40 and 0.38 for predicting no change", "work of separation": "an error in a change of 1.04 J/m², against a bar of 0.45 and 0.54 for predicting no change"}}, "warnings": ["Nothing tests how far the two crystals would react in time, or whether this interface could be grown. Other faces, endings or oxygen contents can give very different values."], "caution": "Some of these results are doubtful; see the notes after them.", "substrate": {"formula": "CdS", "space_group": "P6_3mc", "lattice_lengths_A": [4.149, 4.149, 6.761], "face": "(0001)A", "cells_in_the_ending": 4, "outer_planes_before_relaxing": "Cd₃, S₄ at 0.8 Å", "on_the_relaxed_bare_face": "each element's outermost atom lies at a depth of 0.0 Å for Cd and 0.0 Å for S", "hse06_gap_eV": 2.19, "r2scan_rvv10_gap_without_spin_orbit_coupling_eV": 1.59, "spin_orbit_coupling_included": true, "bare_ionisation_energy_eV": 6.08, "bare_electron_affinity_eV": 3.89}, "film": {"formula": "YbPd", "space_group": "Pm-3m", "lattice_lengths_A": [3.39, 3.39, 3.39], "face": "(111)", "cells_in_the_ending": 1, "outer_planes_before_relaxing": "Pd, Yb at 1.0 Å, Pd at 2.0 Å, Yb at 2.9 Å", "on_the_relaxed_bare_face": "each element's outermost atom lies at a depth of 0.0 Å for Yb and 0.5 Å for Pd", "note": "The lattice lengths are the unstrained crystal's, and the bare levels the strained film's.", "bare_work_function_eV": 2.77}, "fit": "3 cells of YbPd(111) on 4 of CdS(0001)A, with [11-2] along [11-20], in 59.6 Å² and 92 atoms; the film is strained by −0.1% and −0.1% in the plane and +0.2% along its normal", "values": {"electron_barrier_eV": -0.07, "hole_barrier_eV": 2.26, "work_of_separation_J_per_m2": 1.94, "shortest_distance_across_A": 2.4, "interface_dipole_eV": -1.05}, "standard_errors": {"electron_barrier_eV": 0.2, "hole_barrier_eV": 0.2, "interface_dipole_eV": 0.2}, "definitions": {"electron_barrier_eV": "The substrate's conduction edge less the Fermi level.", "hole_barrier_eV": "The Fermi level less the substrate's valence edge.", "work_of_separation_J_per_m2": "The energy to part the interface into two relaxed slabs, with the film still strained.", "shortest_distance_across_A": "The shortest distance between an atom of the substrate and one of the film.", "interface_dipole_eV": "How far joining raises the film's levels against the substrate's, from where a common vacuum level puts them.", "standard_errors": "Rough allowances for tied endings, a field in a slab, charge in r²SCAN's bands or a semimetal's gap on the k-mesh. They aren't statistical, and leave out the method's own error."}, "search": ["the learned potential PET-MAD, with D3's dispersion, relaxed 32 placings of 4 pairs of endings, and has a work of separation of 2.01 J/m² for this one", "CdS(0001)A is made neutral by a partly filled outer plane, and ends, before relaxing and in 4 cells of its face, in Cd₃, S₄ at 0.8 Å", "YbPd ends, before relaxing and in one cell of its face, in Pd, Yb at 1.0 Å, Pd at 2.0 Å, Yb at 2.9 Å", "the potential has no spin, and was given Ca in place of Yb"], "other_endings": ["in the same DFT with CdS ending in S, Cd₄ at 2.5 Å and YbPd ending in Yb, Pd at 1.0 Å, Yb at 2.0 Å, Pd at 2.9 Å, which ranks 0.31 J/m² behind: electron barrier 0.04 eV, hole barrier 2.15 eV, dipole −1.81 eV and work of separation 1.80 J/m², with a bare ionisation energy of 6.66 eV for CdS, a bare work function of 2.70 eV for YbPd and Yb–S nearest across (its joined cell's furthest atom, of Cd, moved 2.95 Å; less sure, for charge in r²SCAN's own bands, a rearranged joined cell, a rearranged bare slab, the start of a reaction or of mixing and a slab that may have changed form)", "in the same DFT with CdS ending in S, Cd₄ at 2.5 Å, which ranks 0.33 J/m² behind: electron barrier 0.33 eV, hole barrier 1.86 eV, dipole −2.02 eV and work of separation 1.64 J/m², with a bare ionisation energy of 6.66 eV for CdS and Pd–S nearest across (its joined cell's furthest atom, of S, moved 2.38 Å; less sure, for charge in r²SCAN's own bands, a rearranged joined cell and a rearranged bare slab)"], "bonding": "shortest distance across 2.40 Å (Pd–S, the film's atom first); contacts within 1.17 times their covalent radii and 0.7 Å of both atoms' shortest: Pd–S 3.4 per nm² at 2.40–2.65 Å, Yb–S 15.1 per nm² at 2.63–3.27 Å, Pd–Cd 15.1 per nm² at 2.65–2.95 Å, Yb–Cd 8.4 per nm² at 3.13–3.42 Å", "structure": {"cell_A": [[8.298, 0.0, 0.0], [-4.149, 7.187, 0.0], [0.0, 0.0, 48.0]], "symbols": "Cd S S S S Cd Cd Cd Cd S S S S Cd Cd Cd Cd S S S S Cd Cd Cd Cd S S S S Cd Cd Cd Cd S S S S Cd Cd Cd Cd S S S S Cd Cd Cd Cd S S S S Cd Cd Cd Yb Pd Yb Pd Yb Pd Yb Pd Yb Pd Yb Pd Yb Pd Yb Pd Yb Pd Yb Pd Yb Pd Yb Pd Yb Pd Yb Pd Yb Pd Yb Pd Yb Pd Yb Pd", "substrate_atoms": 56, "positions_from_the_learned_potential_A": [[-0.05, 2.4, 6.64], [6.32, 1.28, 7.93], [4.14, 4.8, 7.58], [1.91, 1.29, 7.94], [-0.02, 4.65, 7.93], [2.18, 5.93, 8.6], [4.11, 2.54, 8.6], [-2.21, 5.95, 8.61], [-0.03, 2.42, 9.34], [2.07, 5.99, 11.21], [4.15, 2.39, 11.21], [-2.07, 5.99, 11.21], [0.0, 2.39, 11.71], [6.22, 1.2, 12.13], [4.15, 4.79, 12.13], [2.07, 1.2, 12.13], [-0.0, 4.79, 12.13], [6.22, 1.2, 14.67], [4.15, 4.79, 14.67], [2.07, 1.2, 14.67], [-0.0, 4.79, 14.67], [2.07, 5.99, 15.51], [4.15, 2.4, 15.51], [-2.07, 5.99, 15.51], [-0.0, 2.4, 15.51], [2.07, 5.99, 18.05], [4.15, 2.4, 18.05], [-2.07, 5.99, 18.05], [-0.0, 2.4, 18.05], [6.22, 1.2, 18.89], [4.15, 4.79, 18.89], [2.07, 1.2, 18.89], [-0.0, 4.79, 18.89], [6.22, 1.2, 21.43], [4.15, 4.79, 21.43], [2.07, 1.2, 21.43], [-0.0, 4.79, 21.43], [2.07, 5.99, 22.27], [4.15, 2.4, 22.27], [-2.07, 5.99, 22.27], [-0.0, 2.4, 22.27], [1.98, 6.24, 24.79], [4.19, 2.45, 24.86], [-2.11, 5.97, 24.92], [0.1, 2.17, 24.78], [6.27, 1.43, 25.93], [3.91, 4.84, 25.48], [2.21, 1.23, 25.83], [0.08, 4.66, 25.11], [6.24, 1.54, 28.45], [3.69, 5.33, 28.04], [2.66, 0.85, 28.39], [0.11, 4.2, 27.61], [2.09, 3.32, 29.59], [-2.09, 5.54, 27.74], [-1.23, 3.63, 29.8], [-2.17, 4.34, 41.36], [4.75, 1.95, 40.12], [3.36, 4.34, 39.18], [-2.17, 4.34, 38.24], [4.75, 1.95, 37.11], [3.36, 4.34, 36.13], [-2.29, 4.45, 35.06], [4.81, 2.0, 33.99], [3.18, 4.21, 32.88], [-2.2, 4.28, 32.23], [4.61, 1.83, 30.7], [4.39, 4.8, 30.27], [1.98, 6.74, 41.36], [0.6, 4.34, 40.12], [-0.78, 6.74, 39.18], [1.98, 6.74, 38.24], [0.6, 4.34, 37.11], [-0.78, 6.74, 36.13], [2.18, 6.76, 34.94], [0.55, 4.28, 34.32], [-0.55, 6.67, 33.06], [2.15, 6.74, 31.84], [1.11, 6.25, 28.95], [-1.5, 6.39, 30.5], [1.98, 1.95, 41.36], [-3.55, 6.74, 40.12], [-0.78, 1.95, 39.18], [1.98, 1.95, 38.24], [-3.55, 6.74, 37.11], [-0.78, 1.95, 36.13], [1.95, 1.79, 34.97], [-3.51, 6.66, 32.75], [-0.74, 2.04, 32.89], [1.93, 1.75, 31.87], [0.17, 0.48, 29.66], [0.61, 4.41, 31.55]], "relaxed_positions_A": [[-0.05, 2.4, 6.64], [6.32, 1.28, 7.93], [4.14, 4.8, 7.58], [1.91, 1.29, 7.94], [-0.02, 4.65, 7.93], [2.18, 5.93, 8.6], [4.11, 2.54, 8.6], [-2.21, 5.95, 8.61], [-0.03, 2.42, 9.34], [2.07, 5.99, 11.21], [4.15, 2.39, 11.21], [-2.07, 5.99, 11.21], [0.0, 2.39, 11.71], [6.22, 1.2, 12.13], [4.15, 4.79, 12.13], [2.07, 1.2, 12.13], [0.0, 4.79, 12.13], [6.22, 1.2, 14.67], [4.15, 4.79, 14.67], [2.07, 1.2, 14.67], [0.0, 4.79, 14.67], [2.07, 5.99, 15.51], [4.15, 2.4, 15.51], [-2.07, 5.99, 15.51], [0.0, 2.4, 15.51], [2.07, 5.99, 18.05], [4.15, 2.4, 18.05], [-2.07, 5.99, 18.05], [0.0, 2.4, 18.05], [6.22, 1.2, 18.89], [4.15, 4.79, 18.89], [2.07, 1.2, 18.89], [0.0, 4.79, 18.89], [6.22, 1.2, 21.43], [4.15, 4.79, 21.43], [2.07, 1.2, 21.43], [0.0, 4.79, 21.43], [2.07, 5.99, 22.27], [4.15, 2.4, 22.27], [-2.07, 5.99, 22.27], [0.0, 2.4, 22.27], [1.96, 6.19, 24.77], [4.18, 2.4, 24.86], [-2.15, 5.96, 24.86], [0.09, 2.16, 24.78], [6.26, 1.35, 25.94], [3.92, 4.81, 25.5], [2.19, 1.17, 25.87], [0.02, 4.66, 25.15], [6.25, 1.43, 28.49], [3.62, 5.47, 27.98], [2.62, 0.82, 28.45], [0.1, 4.21, 27.62], [2.03, 3.2, 29.72], [-2.11, 5.45, 27.94], [-1.16, 3.51, 29.9], [-2.13, 4.43, 41.27], [4.79, 2.03, 40.02], [3.41, 4.43, 39.08], [-2.13, 4.43, 38.15], [4.79, 2.03, 37.02], [3.41, 4.43, 36.04], [-2.25, 4.49, 35.05], [4.82, 2.07, 33.9], [3.19, 4.34, 32.77], [-2.3, 4.37, 32.24], [4.63, 1.79, 30.73], [4.44, 4.6, 30.06], [2.02, 6.83, 41.27], [0.64, 4.43, 40.02], [-0.74, 6.83, 39.08], [2.02, 6.83, 38.15], [0.64, 4.43, 37.02], [-0.74, 6.83, 36.04], [2.19, 6.87, 34.94], [0.64, 4.37, 34.31], [-0.56, 6.7, 33.1], [2.16, 6.93, 31.95], [1.11, 6.16, 29.06], [-1.51, 6.37, 30.53], [2.02, 2.03, 41.27], [-3.51, 6.83, 40.02], [-0.74, 2.03, 39.08], [2.02, 2.03, 38.15], [-3.51, 6.83, 37.02], [-0.74, 2.03, 36.04], [2.03, 1.91, 34.97], [-3.51, 6.78, 33.4], [-0.68, 2.19, 32.9], [1.98, 1.69, 32.01], [0.14, 0.37, 29.85], [0.62, 4.58, 31.56]], "largest_force_eV_per_A": 0.064}, "notes_on_the_results": {"known_limit": "Against measurements of liquid metals on crystals with a gap, this method's works of separation did worse than predicting no change. They are those of ideal, clean faces, and can be many times the measured ones, above all on diamond, SiC and nitrides. ", "warnings": ["Alone, the slab of CdS carries a field, by which its bare levels were moved 0.22 eV.", "CdS's bare levels, and so the dipole, are those of its partly filled plane, and may be far from a real surface's. So may the line-up, where the crystals hardly bond.", "The Fermi level has reached r²SCAN's own conduction band, whose carriers hold it back, so the barriers are less sure. The edges are read just behind the relaxed atoms.", "A negative barrier's size isn't reliable, since the edges were corrected after the charge had settled, and the k-mesh misses the band's extremum. It means that there is little or no barrier, and that the other is about the gap.", "The joined cell has rearranged, moving an atom of Cd in CdS by 2.4 Å and an atom of Pd in YbPd by 3.3 Å, and another search could end elsewhere.", "The crystals have begun to react or mix, and the values include that. These atoms have lost at least half of their shortest bonds to their own crystal, and are bonded to the other: 1 Yb of YbPd (from Pd to S).", "In the joined cell, through much of the slab of CdS, some distances between neighbours have changed by about 0.4 Å beyond any strain, so it may no longer have the structure that is named.", "Alone, the slab of YbPd has rearranged, moving an atom of Pd by 2.8 Å, much as in the joined cell. Its bare levels are that slab's, and the work is measured against it.", "In the joined cell, through much of the slab of YbPd, some distances between neighbours have changed by about 0.5 Å beyond any strain, so it may no longer have the structure that is named."]}, "run_times": ["structure search with the learned potential PET-MAD and D3 (92 atoms): 296 s on 16 vCPUs (AMD EPYC).", "r²SCAN+rVV10 potentials and edges of a bulk crystal in our DFT code (4 atoms): 5 s on 16 vCPUs (Intel Xeon).", "HSE06 band edges of a bulk crystal in our DFT code (4 atoms): 23 s on 16 vCPUs (Intel Xeon).", "r²SCAN+rVV10 relaxation of a slab in our DFT code, 5 runs (36 to 92 atoms): 297 to 3,784 s each on 16 vCPUs (AMD EPYC).", "r²SCAN+rVV10 single point of a slab in our DFT code, 3 runs (92 atoms): 1,173 to 1,603 s each on 60 vCPUs (AMD EPYC, Intel Xeon).", "r²SCAN+rVV10 relaxation of a slab in our DFT code, 2 runs (56 atoms): 36 to 157 s each on 16 vCPUs (AMD EPYC, Intel Xeon).", "r²SCAN+rVV10 single point of a slab in our DFT code, 2 runs (56 atoms): 126 to 330 s each on 16 vCPUs (AMD EPYC, Intel Xeon).", "r²SCAN+rVV10 single point of a slab in our DFT code, 2 runs (36 atoms): 483 to 801 s each on 16 vCPUs (AMD EPYC)."]}